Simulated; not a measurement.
{"material": "Cmcm ZrSi₂(001) on P4₂/mnm TiO₂(100)", "family": "metals on semiconductors and insulators", "design": {"substrate": "TiO2", "film": "ZrSi2", "fit": 1}, "method": "One abrupt interface between two stoichiometric slabs in vacuum, at 0 K, with the film strained to the substrate. Indices are on the axes of each space group's standard setting. Each crystal was relaxed beforehand in r²SCAN+rVV10 in VASP. The learned potential PET-MAD ranked its faces and endings, and with D3 chose the arrangement, and but for magnetic metals and some other magnets set the film's thinning and inner displacements and each slab's far face, which DFT holds as they are. r²SCAN+rVV10 in our DFT code (PAW, 480 eV, dipole correction) relaxed up to 6 Å on each side of the interface, and the same atoms of each slab alone, for up to three pairs of endings. The values are those of the pair with the highest work of separation less the cost of its two cuts, which is the potential's less what the bare slabs gain in DFT. Band edges are those of the unstrained bulk crystals in HSE06, plus any spin–orbit shift from r²SCAN in VASP, lined up by the atoms' potentials in each slab's middle, and followed to the interface along any field there.", "check_against_measurements": {"summary": "The barriers were compared with published measurements on 249 pairs, whatever face was measured and with a pair's two barriers related by its measured gap, and were 0.45 eV off for electrons and 0.53 for holes (root mean square), with the largest misses on wide gaps. Their differences between two substrates under one metal beat predicting none, though for electrons only narrowly without the gaps of over 5 eV, but those between two metals on one substrate didn't: they were 0.44 eV off against 0.38, though 70% of those measured at 0.2 eV or more had the right sign. The works were compared with those of 62 pairs, mostly from liquid drops on ceramics or glass and then raised by 28% (the median by which the solid metals' calculated surface energies exceed their liquids' measured surface tensions), and were 0.76 J/m² too high on average, most of all on nitrides, SiC and diamond, and their differences were worse than predicting none (1.04 against 0.54 J/m²). The dipole is unchecked. Where two metals' barriers were calculated to differ by 0.65 eV or more, the measured difference was typically a third of that, so a ranking of metals is the calculation's, and may not hold in real contacts. The 25 electron barriers that were calculated at 0.6 eV or less, with 1.5 eV or more for holes, were 0.5 eV too low on average. About a fifth of the library was added after this comparison: most of its magnets, ordered alloys and semimetals, every crystal of over 24 atoms, and those with Pr, Nd or a noble gas. Eleven electron barriers with those metals, seven of them Cr's, were then 0.77 eV off, or 0.43 without Cr on BN, which was 2.2 eV too low. Three more were stopped unfinished.", "properties": {"electron barrier": {"bar": "missed, with an error in a change of substrate of 0.63 eV, against a bar of 0.40 and 1.31 for predicting no change", "least_change_taken_as_resolved": "0.65 eV"}, "hole barrier": {"bar": "missed, with an error in a change of substrate of 0.80 eV, against a bar of 0.40 and 1.71 for predicting no change", "least_change_taken_as_resolved": "0.8 eV"}}, "failed": {"a barrier's change between two metals on one substrate": "an error of 0.44 eV, against a bar of 0.40 and 0.38 for predicting no change", "work of separation": "an error in a change of 1.04 J/m², against a bar of 0.45 and 0.54 for predicting no change"}}, "known_limit": "Against measurements of liquid metals on crystals with a gap, this method's works of separation did worse than predicting no change. They are those of ideal, clean faces, and can be many times the measured ones, above all on diamond, SiC and nitrides.", "warnings": ["Nothing tests how far the two crystals would react in time, or whether this interface could be grown. Other faces, endings or oxygen contents can give very different values."], "caution": "Some of these results are doubtful; see the notes after them.", "substrate": {"formula": "TiO2", "space_group": "P4_2/mnm", "lattice_lengths_A": [4.587, 4.587, 2.957], "face": "(100)", "cells_in_the_ending": 1, "outer_planes_before_relaxing": "O, Ti at 0.9 Å, O at 1.8 Å, O at 2.3 Å", "on_the_relaxed_bare_face": "each element's outermost atom lies at a depth of 0.0 Å for O and 1.0 Å for Ti", "hse06_gap_eV": 3.37, "r2scan_rvv10_gap_without_spin_orbit_coupling_eV": 2.21, "spin_orbit_coupling_included": false, "bare_ionisation_energy_eV": 8.38, "bare_electron_affinity_eV": 5.0}, "film": {"formula": "ZrSi2", "space_group": "Cmcm", "lattice_lengths_A": [3.682, 14.811, 3.664], "face": "(001)", "cells_in_the_ending": 1, "outer_planes_before_relaxing": "ZrSi₂, ZrSi₂ at 1.8 Å", "on_the_relaxed_bare_face": "each element's outermost atom lies at a depth of 0.0 Å for Si and 0.2 Å for Zr", "note": "The lattice lengths are the unstrained crystal's, and the bare levels the strained film's.", "bare_work_function_eV": 4.38}, "fit": "2 cells of ZrSi₂(001) on 4 of TiO₂(100), with [100] along [01-2], in 54.3 Å² and 138 atoms; the film is strained by +1.7% and −2.1% in the plane and +0.1% along its normal", "values": {"electron_barrier_eV": 0.47, "hole_barrier_eV": 2.91, "work_of_separation_J_per_m2": 1.19, "shortest_distance_across_A": 1.73, "interface_dipole_eV": -1.09}, "standard_errors": {"electron_barrier_eV": 0.2, "hole_barrier_eV": 0.2, "interface_dipole_eV": 0.2}, "definitions": {"electron_barrier_eV": "The substrate's conduction edge less the Fermi level.", "hole_barrier_eV": "The Fermi level less the substrate's valence edge.", "work_of_separation_J_per_m2": "The energy to part the interface into two relaxed slabs, with the film still strained.", "shortest_distance_across_A": "The shortest distance between an atom of the substrate and one of the film.", "interface_dipole_eV": "How far joining raises the film's levels against the substrate's, from where a common vacuum level puts them.", "standard_errors": "Rough allowances for tied endings, a field in a slab, charge in r²SCAN's bands or a semimetal's gap on the k-mesh. They aren't statistical, and leave out the method's own error."}, "search": ["the learned potential PET-MAD, with D3's dispersion, relaxed 32 placings, and has a work of separation of 1.56 J/m² for this one", "TiO₂ ends, before relaxing and in one cell of its face, in O, Ti at 0.9 Å, O at 1.8 Å, O at 2.3 Å", "ZrSi₂ ends, before relaxing and in one cell of its face, in ZrSi₂, ZrSi₂ at 1.8 Å"], "other_endings": [], "bonding": "shortest distance across 1.73 Å (Si–O, the film's atom first); contacts within 1.17 times their covalent radii and 0.7 Å of both atoms' shortest: Si–O 3.7 per nm² at 1.73–1.74 Å, Zr–O 3.7 per nm² at 2.11–2.13 Å, Si–Ti 1.8 per nm² at 3.13 Å", "structure": {"cell_A": [[5.915, 4.587, 0.0], [-5.915, 4.587, 0.0], [0.0, 0.0, 44.8]], "symbols": "O Ti O O Ti O O Ti O O Ti O O Ti O O Ti O O Ti O O Ti O O Ti O O Ti O O Ti O O Ti O O Ti O O Ti O O Ti O O Ti O O Ti O O Ti O O Ti O O Ti O O Ti O O Ti O O Ti O O Ti O O Ti O O Ti O O Ti O O Ti O O Ti O O Ti O O Ti O O Ti O Zr Si Si Zr Si Si Zr Si Si Zr Si Si Zr Si Si Zr Si Si Zr Si Si Zr Si Si Zr Si Si Zr Si Si Zr Si Si Zr Si Si Zr Si Si Zr Si Si", "substrate_atoms": 96, "positions_from_the_learned_potential_A": [[-2.96, 6.3, 6.92], [-1.48, 6.8, 7.89], [2.96, 3.41, 8.67], [-1.48, 5.59, 9.26], [-2.97, 4.55, 10.13], [4.44, 3.74, 11.03], [-2.96, 6.04, 11.54], [-1.48, 6.88, 12.45], [2.96, 3.19, 13.34], [-1.48, 5.49, 13.84], [-2.96, 4.59, 14.74], [4.44, 3.69, 15.64], [-2.96, 5.98, 16.14], [-1.48, 6.88, 17.03], [2.96, 3.19, 17.93], [-1.48, 5.49, 18.43], [-2.96, 4.59, 19.33], [4.44, 3.72, 20.27], [-2.94, 6.0, 20.78], [-1.44, 6.92, 21.6], [2.91, 3.29, 22.49], [-1.45, 5.68, 23.13], [-2.97, 4.67, 23.7], [4.34, 3.54, 24.78], [-0.0, 1.71, 6.92], [1.48, 2.21, 7.89], [0.0, 3.41, 8.67], [-4.44, 5.59, 9.26], [-0.01, 9.14, 10.13], [1.48, 3.74, 11.03], [0.0, 1.45, 11.54], [1.48, 2.29, 12.45], [-0.0, 3.19, 13.34], [-4.44, 5.49, 13.84], [0.0, 0.0, 14.74], [1.48, 3.69, 15.64], [-0.0, 1.4, 16.14], [1.48, 2.29, 17.03], [-0.0, 3.19, 17.93], [-4.44, 5.49, 18.43], [0.0, 0.0, 19.33], [1.46, 3.71, 20.25], [-0.03, 1.41, 20.78], [1.48, 2.26, 21.55], [-0.02, 3.27, 22.58], [-4.47, 5.64, 23.06], [5.86, 4.55, 23.99], [1.45, 3.93, 24.98], [-0.0, 6.3, 6.92], [1.48, 6.8, 7.89], [0.0, 8.0, 8.67], [1.48, 5.59, 9.26], [-0.01, 4.55, 10.13], [-4.44, 3.74, 11.03], [0.0, 6.04, 11.54], [1.48, 6.88, 12.45], [0.0, 7.78, 13.34], [1.48, 5.49, 13.84], [0.0, 4.59, 14.74], [-4.44, 3.69, 15.64], [-0.0, 5.98, 16.14], [1.48, 6.88, 17.03], [0.0, 7.78, 17.93], [1.48, 5.49, 18.43], [0.0, 4.59, 19.33], [-4.43, 3.72, 20.28], [0.01, 6.0, 20.78], [1.45, 6.91, 21.64], [0.03, 7.88, 22.59], [1.47, 5.64, 23.18], [0.02, 4.57, 23.81], [-4.28, 4.24, 24.99], [2.96, 6.3, 6.92], [-1.48, 2.21, 7.89], [-2.95, 3.41, 8.67], [4.44, 5.59, 9.26], [2.95, 4.55, 10.13], [-1.48, 3.74, 11.03], [2.96, 6.04, 11.54], [-1.48, 2.29, 12.45], [-2.96, 3.19, 13.34], [4.44, 5.49, 13.84], [2.96, 4.59, 14.74], [-1.48, 3.69, 15.64], [2.96, 5.98, 16.14], [-1.48, 2.29, 17.03], [-2.96, 3.19, 17.93], [4.44, 5.49, 18.43], [2.96, 4.59, 19.33], [-1.48, 3.7, 20.28], [2.96, 5.98, 20.82], [-1.49, 2.3, 21.6], [-2.94, 3.26, 22.59], [4.44, 5.62, 23.24], [2.97, 4.52, 23.8], [-1.45, 4.18, 25.09], [-4.36, 5.14, 37.67], [-1.17, 1.01, 37.88], [1.33, 6.96, 37.58], [2.68, 5.2, 35.96], [5.54, 4.57, 35.91], [-3.06, 3.45, 35.94], [-4.34, 5.11, 34.06], [-1.32, 1.2, 34.09], [1.38, 6.88, 34.04], [2.67, 5.22, 32.25], [5.55, 4.55, 32.25], [-3.05, 3.44, 32.25], [-4.35, 5.09, 30.43], [-1.34, 1.21, 30.41], [1.38, 6.88, 30.42], [2.68, 5.17, 28.51], [5.51, 4.59, 28.58], [-3.09, 3.41, 28.49], [-4.38, 5.17, 26.85], [-1.13, 1.19, 26.63], [1.22, 6.83, 26.93], [-1.41, 7.43, 37.67], [1.79, 3.3, 37.88], [-1.63, 4.66, 37.58], [-0.28, 2.91, 35.96], [2.58, 2.28, 35.91], [-0.1, 5.74, 35.94], [-1.38, 7.4, 34.06], [1.63, 3.5, 34.09], [-1.57, 4.59, 34.04], [-0.29, 2.92, 32.25], [2.59, 2.26, 32.25], [-0.1, 5.73, 32.25], [-1.39, 7.42, 30.45], [1.64, 3.5, 30.42], [-1.58, 4.59, 30.42], [-0.25, 2.93, 28.59], [2.61, 2.25, 28.66], [-0.12, 5.74, 28.6], [-1.48, 7.45, 26.76], [1.66, 3.37, 26.6], [-1.61, 4.59, 26.77]], "relaxed_positions_A": [[-2.96, 6.3, 6.92], [-1.48, 6.8, 7.89], [2.96, 3.41, 8.67], [-1.48, 5.59, 9.26], [-2.97, 4.55, 10.13], [4.44, 3.74, 11.03], [-2.96, 6.04, 11.54], [-1.48, 6.88, 12.45], [2.96, 3.19, 13.34], [-1.48, 5.49, 13.84], [-2.96, 4.59, 14.74], [4.44, 3.69, 15.64], [-2.96, 5.98, 16.14], [-1.48, 6.88, 17.03], [2.96, 3.19, 17.93], [-1.48, 5.49, 18.43], [-2.96, 4.59, 19.33], [4.44, 3.69, 20.25], [-2.94, 5.96, 20.78], [-1.43, 6.93, 21.6], [2.91, 3.3, 22.47], [-1.45, 5.67, 23.15], [-3.0, 4.69, 23.72], [4.33, 3.55, 24.74], [-0.0, 1.71, 6.92], [1.48, 2.21, 7.89], [0.0, 3.41, 8.67], [-4.44, 5.59, 9.26], [-0.01, 9.14, 10.13], [1.48, 3.74, 11.03], [0.0, 1.45, 11.54], [1.48, 2.29, 12.45], [0.0, 3.19, 13.34], [-4.44, 5.49, 13.84], [0.0, 0.0, 14.74], [1.48, 3.69, 15.64], [0.0, 1.4, 16.14], [1.48, 2.29, 17.03], [0.0, 3.19, 17.93], [-4.44, 5.49, 18.43], [0.0, 0.0, 19.33], [1.47, 3.68, 20.23], [-0.04, 1.39, 20.77], [1.48, 2.27, 21.54], [-0.01, 3.28, 22.58], [-4.48, 5.64, 23.07], [5.85, 4.54, 24.0], [1.46, 3.91, 24.97], [-0.0, 6.3, 6.92], [1.48, 6.8, 7.89], [0.0, 8.0, 8.67], [1.48, 5.59, 9.26], [-0.01, 4.55, 10.13], [-4.44, 3.74, 11.03], [0.0, 6.04, 11.54], [1.48, 6.88, 12.45], [0.0, 7.78, 13.34], [1.48, 5.49, 13.84], [0.0, 4.59, 14.74], [-4.44, 3.69, 15.64], [0.0, 5.98, 16.14], [1.48, 6.88, 17.03], [0.0, 7.78, 17.93], [1.48, 5.49, 18.43], [0.0, 4.59, 19.33], [-4.43, 3.69, 20.26], [0.0, 5.96, 20.78], [1.46, 6.91, 21.63], [0.03, 7.87, 22.6], [1.47, 5.62, 23.18], [0.0, 4.57, 23.84], [-4.29, 4.19, 24.98], [2.96, 6.3, 6.92], [-1.48, 2.21, 7.89], [-2.95, 3.41, 8.67], [4.44, 5.59, 9.26], [2.95, 4.55, 10.13], [-1.48, 3.74, 11.03], [2.96, 6.04, 11.54], [-1.48, 2.29, 12.45], [-2.96, 3.19, 13.34], [4.44, 5.49, 13.84], [2.96, 4.59, 14.74], [-1.48, 3.69, 15.64], [2.96, 5.98, 16.14], [-1.48, 2.29, 17.03], [-2.96, 3.19, 17.93], [4.44, 5.49, 18.43], [2.96, 4.59, 19.33], [-1.49, 3.68, 20.27], [2.97, 5.95, 20.81], [-1.5, 2.31, 21.61], [-2.95, 3.27, 22.59], [4.44, 5.62, 23.23], [2.97, 4.52, 23.78], [-1.43, 4.11, 25.11], [-4.34, 5.11, 37.7], [-1.15, 0.98, 37.91], [1.35, 6.93, 37.6], [2.7, 5.17, 35.98], [5.56, 4.54, 35.93], [-3.03, 3.41, 35.97], [-4.32, 5.08, 34.08], [-1.3, 1.17, 34.11], [1.4, 6.85, 34.07], [2.69, 5.19, 32.27], [5.57, 4.52, 32.27], [-3.03, 3.41, 32.27], [-4.33, 5.08, 30.44], [-1.3, 1.16, 30.42], [1.4, 6.84, 30.41], [2.71, 5.15, 28.53], [5.55, 4.54, 28.59], [-3.05, 3.38, 28.48], [-4.36, 5.13, 26.87], [-1.12, 1.15, 26.69], [1.2, 6.74, 26.9], [-1.38, 7.4, 37.7], [1.81, 3.27, 37.91], [-1.61, 4.63, 37.6], [-0.25, 2.88, 35.98], [2.6, 2.25, 35.93], [-0.08, 5.71, 35.97], [-1.36, 7.37, 34.08], [1.65, 3.47, 34.11], [-1.55, 4.56, 34.07], [-0.27, 2.89, 32.27], [2.61, 2.23, 32.27], [-0.07, 5.7, 32.27], [-1.38, 7.39, 30.46], [1.68, 3.45, 30.43], [-1.57, 4.56, 30.39], [-0.22, 2.88, 28.62], [2.59, 2.27, 28.63], [-0.08, 5.69, 28.62], [-1.45, 7.42, 26.74], [1.71, 3.3, 26.58], [-1.55, 4.55, 26.78]], "largest_force_eV_per_A": 0.047}, "notes_on_the_results": {"warnings": ["The Fermi level has reached r²SCAN's own conduction band, whose carriers hold it back, so the barriers are less sure. The edges are read just behind the relaxed atoms."]}, "run_times": ["structure search with the learned potential PET-MAD and D3 (138 atoms): 253 s on 16 vCPUs (AMD EPYC).", "r²SCAN+rVV10 potentials and edges of a bulk crystal in our DFT code (6 atoms): 4 s on 16 vCPUs (AMD EPYC).", "HSE06 band edges of a bulk crystal in our DFT code (6 atoms): 6 s on 16 vCPUs (AMD EPYC).", "r²SCAN+rVV10 relaxation of a slab in our DFT code, 3 runs (42 to 138 atoms): 36 to 294 s each on 16 vCPUs (AMD EPYC, Intel Xeon).", "r²SCAN+rVV10 single point of a slab in our DFT code (138 atoms): 180 s on 60 vCPUs (Intel Xeon).", "r²SCAN+rVV10 single point of a slab in our DFT code, 2 runs (42 to 96 atoms): 66 to 132 s each on 16 vCPUs (Intel Xeon)."]}